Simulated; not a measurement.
{"formula": "K2AuAt", "space_group": "P2_1/m", "property": "band gap", "method": {"name": "HSE06, without phonons or spin–orbit coupling, but for the values that name the coupling", "program": "dft", "known_error": "In our tests on 150 semiconductors to which it gave 1 to 4 eV, HSE06 missed the measured gap by 0.3 eV on average, and was up to about 1 eV too narrow in ionic ones."}, "notes": ["HSE06's band edges were sought on its k-mesh, at points where the ground state's bands lie at or near their edges, and where its own levels pointed to a narrower gap. So a place that symmetry doesn't fix is usually taken from those bands, and is only rough.", "The change that spin–orbit coupling makes to the gap is from HSE06 made self-consistent with it.", "In our tests on 16 gaps under 4 eV, HSE06 with the coupling was 0.2 eV narrower than measured on average, and it can be 1 eV narrower in an ionic crystal.", "Coordinates of k are in the reciprocal axes of the conventional cell.", "The remaining notes are on the crystal's structure and ground state.", "Nearly all the compounds of At from which the hull is built are copies of like elements' compounds, so a missing competing phase is likelier than usual.", "Spin–orbit coupling, left out unless a result names it, is strong in At. In our r²SCAN tests it raised four astatides' formation energies by 0.2 eV per At atom, lowered KAtF₄'s by as much, and narrowed the astatides' gaps by up to 0.9 eV."], "structure": {"cell": {"a": 6.816, "b": 4.925, "c": 9.257, "beta": 102.94}, "sites": [["K", "2e", 0.1722, 0.25, 0.1331], ["K", "2e", 0.3048, 0.25, 0.6949], ["Au", "2e", 0.6187, 0.25, 0.0347], ["At", "2e", 0.7777, 0.25, 0.5971]], "relaxed_in": "r²SCAN+rVV10", "starting_structure": "a guess, made by putting other elements into another crystal's structure, with its cell estimated from like compounds, by learned potentials and a fit to DFT's volumes"}, "values": {"band_gap_eV": 1.47, "gap_type": "indirect", "valence_top_at": "near k = (0.12, 0.02, −0.35)", "conduction_bottom_at": "near k = (0.5, 0.35, −0.37)", "least_direct_gap_eV": 1.55, "least_direct_gap_at": "near k = (0.16, 0.01, −0.43)", "band_gap_with_spin_orbit_eV": 1.4, "least_direct_gap_with_spin_orbit_eV": 1.51}, "ground_state": {"method": "r²SCAN+rVV10", "program": "dft", "energy_above_hull_meV_per_atom": 45, "band_gap_eV": 1.45, "band_gap_with_spin_orbit_eV": 1.37, "magnetic_order": "none"}, "run_times": {"this_property": ["HSE06 single point with band energies, 2 runs (8 atoms): 23 s (12 k-points, bands at 3 k-points) and 62 s (48 k-points, bands at 9 k-points) on 16 vCPUs (Intel Xeon).", "HSE06+SOC single point with band energies (8 atoms, 12 k-points, bands at 3 k-points): 4.9 min on 16 vCPUs (Intel Xeon).", "Together these used 1.7 vCPU-hours."]}}